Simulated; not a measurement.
{"film": "amorphous Ga₂O₃", "defect": "one F in place of an O", "series": "F atoms in place of O in amorphous Ga₂O₃, from site to site", "method": "Plane-wave PAW DFT in our DFT code, at the one k-point (¼, ¼, ¼) and at the film's own fixed lattice. r²SCAN found the structures, with the middle of a smooth cutoff at 330 eV in the searches and then at 540 eV. HSE06, DD-PBE0 and HISS are single points at those structures, at 510 eV. DD-PBE0 has 1/ε∞ = 0.307 of exact exchange, by the film's calculated ε∞, and HISS is a double range-separated hybrid. An even number of electrons was relaxed without spin, and then tested for a lower magnetic state in r²SCAN, but not in the hybrids. \"HSE06, relaxed\" is no single point, but has each structure converged again in HSE06. At each charge DFT relaxed starting structures about the site. Where a first round of those gave a form of the wanted sort, with an even number of electrons, a learned potential proposed more. The lowest form of that sort was taken, which needn't be the lowest in the cell. Where hops were searched, it then settled, step by step, into any lower minimum that it reaches with its charge kept, either over less than 0.2 eV or, if that minimum is no hop away, by a way no higher than its lowest hop. The film wasn't annealed about it. At +1 it's the ion F⁻ at the chosen O's site, or within 2.5 Å of it. At −1, r²SCAN searched for a form that traps two further electrons on metals, of which one lies within 4.2 Å of that site or of the ion. Where there is none, or the level (+1/−1) lies over the conduction edge, it's a shallow donor as far as this search shows, and any such trap is at most metastable. Its starts had the ion at or beside its site, so that form and level are for an ion that has had no time to diffuse away. Parting into a neutral vacancy and a distant ion is often lower, and is estimated apart, where both were calculated. That adds the vacancy's formation energy to that of the added ion that is its cell's lowest in r²SCAN, with no interaction or barrier. Charge 0 wasn't searched, since all three traps of one electron that we tested gave it to the band in a larger cell. A hop moves the defect by over 1.5 Å, or changes which anions are bonded to each other. It keeps its charge all the way, and in r²SCAN has a barrier back of at least 0.15 eV. Ways on which the charge leaves for a band weren't aimed at, and don't count. A move of under 2.5 Å counts only if the ion both loses a metal and gains one. Changing places with an O was hardly searched. A hop may only cross the void that it's in, and leaving that can take several times as much, so the lowest doesn't show how mobile it is. Its hops were aimed at places between the film's atoms. Most leave its own site vacant, though an O may move in. Those by way of a second vacancy, which may be far lower, weren't searched. A hop's barrier is r²SCAN's highest saddle over the start, with no zero-point energy or correction for images. Where it has several, those within 0.1 eV of that one were tested too, and some lower ones, as where its prefactor is large. Its rate adds the waiting time over any of them that lengthens the wait by a quarter or more in some method. An untested one may still be the slowest. A rate is along that one way, and counts no time in any minimum but the start. A hop's end may fall further. A single hop may be undone, so these aren't the activation energies of diffusion. Climbing-image nudged elastic bands (NEBs) ran towards the likeliest neighbouring minima. A saddle was sought at each hump, and any that converged was relaxed down both sides, until saddles, or NEBs with no hump, joined the two ends, or a few rounds had run. The lowest hops found are given, with each sort of end in turn. Rates are from harmonic transition-state theory with quantum modes and no thermal expansion, times Skodje and Truhlar's tunnelling factor for a parabolic barrier. A prefactor is one saddle's rate divided by exp(−barrier/kT), so it includes the zero-point energy, which the barrier leaves out. Every method's rate has r²SCAN's prefactor, in which any other mode within 15 cm⁻¹ of zero counts as 15. The modes are the whole cell's, at the lower cutoff. Structures and charges are r²SCAN's. A way that was still unjoined after a few rounds of NEBs was dropped, unless those put it under every joined hop, in which case more were run. In, Ga and Zn count as bonded to O, F or N within 2.65, 2.35 and 2.5 Å, and to Cl within 0.35 more. Two anions are bonded within 2.1 Å, or 2.3 with Cl. A metal's count of O leaves out an added O₂. Its bond to O is broken or made if it passes that length by 0.15 Å on both sides.", "film's_making": "The film is modelled by 8 cubic, periodic and stoichiometric cells of 180 atoms, with no surface and no hydrogen of their own. A learned potential cooled each from a melt, at 10 K/ps from 1,900 to 700 K, at no pressure. r²SCAN relaxed the cells to zero pressure, though a cube keeps a shear stress of about 1 GPa, and aged them: it put a vacancy (neutral, and +2) or a proton at each O, or a hydride beside each metal atom, relaxed, undid that and relaxed again, and kept any form that was over 0.04 eV lower with no O–O or metal–metal bond. A wider search can still find lower ones. A sputtered or ALD film isn't made so, and its structure may differ.", "known_errors": "At 14 sites of seven such defects in two compositions, r²SCAN's search was repeated with about twice the starts and paths. Two, of F and Cl in an O's place, found lower starts and hadn't ended. Of the others' 14 lowest barriers, eight stayed within 0.05 eV, and six fell, by 3 to 23%, so a lower hop is often missed. Converged again in cells four times as large, in r²SCAN at the lower cutoff, 13 barriers moved by 0.06 eV (root mean square; 4% of their mean), and one of them by about 20%. Another, which moves 26 atoms, didn't converge there. At the same structures, 94 r²SCAN barriers, none of them O₂'s, differed in VASP by 0.05 eV (root mean square; 4% of their mean), and the oxide ion's by 9%. Against the RPA at the same structures, 131 barriers of F, Cl, N₂ and the oxide ion differed by 8% in r²SCAN, 4% in HSE06, 5% in DD-PBE0 and 14% in HISS (root mean squares, over their mean of 1.3 eV). These defects' prefactors weren't tested, and nor was the harmonic approximation.", "lab_check": "We know of no measured barrier or rate that is surely this defect's, so these values are unchecked.", "cell": {"atoms": "Ga72 O108", "side_Å": 12.82, "film's_density_g/cm³": 5.26}, "site": "cell 4, site 93 (Ga4), an O that was chosen at random, apart from its cell's others", "charges": [{"charge": "+1", "start": {"it_is": "a fluoride ion", "its_anions": [{"atom": "F", "its_metals_(and_how_many_O_each_has)": "Ga at 1.89 Å (3 O), Ga at 2.07 Å (4 O), Ga at 2.34 Å (5 O)", "Bader_charge_e": -0.8}]}, "search": "18 relaxations at neighbouring places, 17 NEBs and 22 saddles, some of which may be the same", "hops": [{"hop": "F moves to another place", "its_move_Å": 2.66, "its_metals": {"kept": "Ga", "lost": "Ga2", "gained": "Ga2"}, "from_its_site_at_the_start_and_the_end_Å": [0.2, 2.8], "an_O_ends_within_1_Å_of_where_it_was": true, "saddles_on_the_way": 1, "at_the_highest": "a rearrangement on the way", "film's_change": {"furthest_move": "F by 2.66 Å", "move_over_0.5_Å": "1 F, 5 O and 1 Ga", "bonds_broken": "3 Ga–O", "bonds_made": "3 Ga–O"}, "saddle": {"its_unstable_mode_moves_most": "O", "its_anions": [{"atom": "F", "its_metals_(and_how_many_O_each_has)": "Ga at 1.80 Å (3 O), Ga at 2.21 Å (4 O)", "Bader_charge_e": -0.77}], "moving_O's_metals": "Ga at 1.80 Å (4 O), Ga at 1.81 Å (3 O), Ga at 2.20 Å (5 O)", "atoms_within_3.5_Å_of_the_moving_O_xyz": "O 0.00 0.00 0.00; Ga 0.60 0.77 -1.51; Ga -0.01 -1.78 0.31; Ga -1.86 0.22 1.15; O -1.87 -1.71 0.40; O -0.56 0.48 2.53; O 0.61 2.54 -1.01; F 1.48 -2.40 -0.49; O -0.70 0.56 -2.79; O 0.43 -2.23 2.05; O -2.60 1.70 0.30; O 1.98 1.86 1.83; Ga 0.66 -0.75 3.16; O 2.17 0.75 -2.49", "imaginary_wavenumber_cm⁻¹": 43}, "end": {"it_is": "a fluoride ion", "its_anions": [{"atom": "F", "its_metals_(and_how_many_O_each_has)": "Ga at 1.90 Å (4 O), Ga at 2.16 Å (4 O), Ga at 2.30 Å (4 O)", "Bader_charge_e": -0.8}]}, "end_over_the_start_eV": {"r²SCAN": -0.27, "HSE06": -0.23, "DD-PBE0": -0.18, "HISS": -0.12, "HSE06, relaxed": -0.22}, "barrier_eV": {"r²SCAN": 0.67, "HSE06": 0.69, "DD-PBE0": 0.72, "HISS": 0.76, "HSE06, relaxed": 0.69}, "barrier's_range_across_methods": {"eV": 0.09, "percent_of_their_mean": 13}, "zero-point_change_eV": -0.01, "rates": {"100 °C": {"prefactor_THz": 4.2, "log10_of_the_rate_per_second": {"r²SCAN": 3.6, "HSE06": 3.3, "DD-PBE0": 2.8, "HISS": 2.4, "HSE06, relaxed": 3.3}, "range_in_decades": 1.2}, "250 °C": {"prefactor_THz": 4.1, "log10_of_the_rate_per_second": {"r²SCAN": 6.2, "HSE06": 5.9, "DD-PBE0": 5.6, "HISS": 5.3, "HSE06, relaxed": 6.0}, "range_in_decades": 0.9}, "400 °C": {"prefactor_THz": 4.0, "log10_of_the_rate_per_second": {"r²SCAN": 7.6, "HSE06": 7.4, "DD-PBE0": 7.2, "HISS": 6.9, "HSE06, relaxed": 7.4}, "range_in_decades": 0.7}}}], "barriers_of_the_other_hops_that_were_found,_in_r²SCAN_at_the_lower_cutoff_eV": [0.89, 1.14], "notes": ["r²SCAN's search also met a minimum 0.94 eV under the start, with the defect 3.4 Å away and 2 of the atoms moved by over 0.5 Å."]}], "note_on_the_runs": "A run of rough relaxations has up to four, with the time of all and the steps of the longest.", "run_times": ["rough r²SCAN relaxations of a search, in our DFT code, 5 runs (180 atoms): 367 to 1,272 s each on 4 vCPUs (AMD EPYC, AMD EPYC 9755, Intel Xeon).", "rough r²SCAN bands, with their saddles and descents, in our DFT code, 17 runs (180 atoms): 387 to 3,908 s each on 4 vCPUs (AMD EPYC, AMD EPYC 9755, Intel Xeon).", "r²SCAN saddle search and single point, in our DFT code (180 atoms): 610 s on 8 vCPUs (AMD EPYC 9755).", "single points in HSE06, DD-PBE0, HISS, with the search for lower states, in our DFT code, 2 runs (180 atoms): 38 to 48 s each on one H100.", "HSE06 saddle search and single point, in our DFT code (180 atoms): 26 s on one H100.", "r²SCAN relaxation and single point, in our DFT code (180 atoms): 203 s on 8 vCPUs (AMD EPYC 9755).", "HSE06 relaxation and single point, in our DFT code (180 atoms): 28 s on one H100.", "the whole cell's rough r²SCAN force constants, by finite differences, in our DFT code, 2 runs (180 atoms): 213 to 218 s each on one H100."]}